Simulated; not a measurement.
{"film": "amorphous In–W oxide (In:W = 14:1)", "defect": "one H in an oxygen vacancy", "series": "Single H atoms in oxygen vacancies in amorphous In–W oxide (In:W = 14:1), from site to site", "method": "Plane-wave PAW DFT in our DFT code, at the one k-point (¼, ¼, ¼) and at the film's own fixed lattice. r²SCAN found the structures, with the middle of a smooth cutoff at 330 eV in the searches and then at 540 eV. HSE06, DD-PBE0 and HISS are single points at those structures, at 510 eV. DD-PBE0 has 1/ε∞ = 0.24 of exact exchange, by the film's calculated ε∞, and HISS is a double range-separated hybrid. An even number of electrons was relaxed without spin, and then tested for a lower magnetic state in r²SCAN, but in the hybrids' single points only at saddles with a narrow gap, and where W has about a fifth or more of r²SCAN's highest filled level. \"HSE06, relaxed\" is no single point, but has each structure converged again in HSE06. At each charge DFT relaxed starting structures about the site, and for a full shell that stayed there a learned potential proposed more. The lowest form at the site was taken, which needn't be the lowest in the cell. Where hops were searched, it then settled, step by step, into any lower minimum that it reaches with its electrons kept, either over less than 0.2 eV or, if that minimum is no hop away, by a way no higher than its lowest hop. Values are for the settled form unless they say otherwise. No search was made for single electrons on one or two W ions, which r²SCAN may not hold. Only forms with the H on metal were searched, and a hydroxyl beside trapped electrons may lie lower, as one did by 1.1 eV in r²SCAN in a cell of amorphous SnO₂. Further electrons count as the defect's if a metal within 4.2 Å of the H has a good share of them, so their trap may be a new bond beside it. Some starts at −1 moved metals, an O or the H by 1 to 3 Å to make room for one, and how fast such a form arises is unknown. The learned potential followed up only the first round of those starts, and only where that gave a new or lower form. A hop moves an O or H by over 1.5 Å to another site, or changes what an H is bonded to. It keeps any trapped electrons at every minimum and saddle on its way, and in r²SCAN has a barrier back of at least 0.15 eV. Its barrier is r²SCAN's highest saddle over the start, with no zero-point energy or correction for images. Where it has several, those within 0.1 eV of that one were tested too, and some lower ones, as where its prefactor is large. Its rate adds the waiting time over any of them that lengthens the wait by a quarter or more in some method. An untested one may still be the slowest. A rate is along that one way, and counts no time in any minimum but the start. A hop's end may fall further. A single hop may be undone, so these aren't the activation energies of diffusion. Climbing-image nudged elastic bands (NEBs) ran towards the likeliest neighbouring minima. A saddle was sought at each hump, and any that converged was relaxed down both sides, until saddles, or NEBs with no hump, joined the two ends, or a few rounds had run. The lowest hops found are given, with each sort of end in turn. Rates are from harmonic transition-state theory with quantum modes and no thermal expansion, times Skodje and Truhlar's tunnelling factor for a parabolic barrier. A prefactor is one saddle's rate divided by exp(−barrier/kT), so it includes the zero-point energy, which the barrier leaves out. Every method's rate has r²SCAN's prefactor, in which any other mode within 15 cm⁻¹ of zero counts as 15. The modes are the whole cell's, at the lower cutoff. Structures and charges are r²SCAN's. A metal counts as bonded to O and to H within 2.65 and 2.45 Å for In and 2.55 and 2.25 Å for W. A bond to O is broken or made if it passes that by 0.15 Å on both sides. Coordinates are in Å from the O, the vacant site, the H or the middle of two H.", "film's_making": "The film is modelled by 6 cubic and periodic cells of 156 atoms, with no surface and no hydrogen of their own. They're fully oxidised (In at +3, W at +6), so no cation dopes them, and they have no carriers. A learned potential cooled each from a melt, at 30 K/ps from 1,900 to 700 K, at no pressure. Its cations began mixed at random, and cells so small can't show whether they would separate. 1 more of this film's cells was dropped for beginning to crystallise. r²SCAN relaxed the cells to zero pressure, though a cube keeps a shear stress, mostly of 1 to 2 GPa, and aged them: it put a vacancy (neutral, and +2) or a proton at each O, or a hydride beside each metal atom, relaxed, undid that and relaxed again, and kept forms that were over 0.04 eV lower with no O–O or metal–metal bond. A wider search can still find lower ones. A sputtered or ALD film isn't made so, and its structure may differ.", "known_errors": "A random sample of defects was repeated, across some tens of amorphous oxides of In or Sn with various other cations. At the same structures, 55 r²SCAN barriers differed in VASP by 0.04 eV (root mean square; 5% of their mean). Against the RPA at the same structures, 227 barriers differed by 14% of their mean in r²SCAN, 8% in HSE06, 7% in DD-PBE0 and 18% in HISS (root mean squares). On average r²SCAN's were 7% lower, and HISS's 7% higher. The following tests are of the same methods in amorphous In–Ga–Zn oxides, and not in this film. At 34 sites r²SCAN's search was repeated with twice the effort and another seed. Of their 50 lowest barriers, 37 stayed within 0.05 eV. The rest moved by a median of 24%, and three several-fold, mostly as the defect began in another form. At the full cutoff and with opposite finite differences, 12 hops' r²SCAN prefactors moved by 0.08 of a decade (root mean square; 20%), but the harmonic approximation itself wasn't tested. Converged again in cells eight times as large, in r²SCAN at the lower cutoff, 61 barriers moved by 0.10 eV (root mean square; 12% of their mean), and most where the defect rearranges the film widely. Nine more had saddles whose filled level lay over r²SCAN's conduction edge or within 0.3 eV of it, and at least four of those ionised. Even with their electrons kept at the defect, the nine fell by 25% on average (17% in HSE06 at those structures), and two by over 75%.", "lab_check": "Nothing that this method gives for defects in this film has been checked against measurements. Against six measured amorphous oxides with Sn or Mg, HSE06's gaps were on average 31% too narrow, and HISS's and DD-PBE0's 12 and 15% off (root mean squares). What follows is of the same method in oxides of In, Ga and Zn alone. We found no measured barrier or rate that is known to be this defect's, so these values are unchecked. Models of films' anneals and transistors' drift that were built on like calculations have missed their tests against measurements.", "cell": {"atoms": "In56 W4 O96", "side_Å": 12.72, "film's_density_g/cm³": 7.04}, "site": "cell 2, site 130 (In4), an O that was chosen at random, apart from its cell's others", "charges": [{"charge": "+1", "start": {"vacant_O_site_in_the_perfect_film": {"its_metals_(and_how_many_O_each_has)": "In at 2.10 Å (6 O), In at 2.11 Å (5 O), In at 2.14 Å (6 O), In at 2.34 Å (6 O)", "Bader_charge_e": -1.26, "electron's_potential_energy_over_the_mean_at_O_eV": 0.08}, "hydrogen_is": "H on metal", "hydrogen": [{"nearest_O_Å": 2.411, "its_metals": "In at 1.82 Å (5 O), In at 1.84 Å (5 O), In at 2.41 Å (5 O)", "Bader_charge_e": -0.44}]}, "search": "36 relaxations at neighbouring places, 10 NEBs and 11 saddles", "ionising": "It can give electrons to the conduction band, as it becomes a hydroxyl. In r²SCAN the lowest such way found has its top 1.13 eV over the start. That is only an upper bound, and has no rate, since the band lies well over its true edge at this k-point. That way is lower than any hop that was found at this charge, so in r²SCAN it would probably ionise first.", "hops": [{"hop": "from H on metal to a hydroxyl", "saddles_on_the_way": 1, "H_moves_Å": [1.43], "film's_change": {"furthest_move": "O by 0.94 Å", "move_over_0.5_Å": "7 O and 5 In", "bonds_broken": "12 In–O", "bonds_made": "8 In–O"}, "saddle": {"its_unstable_mode_moves_most": "H", "hydrogen": [{"nearest_O_Å": 1.37, "next_O_Å": 2.3, "between_those_O_Å": 2.84, "nearest_O's_metals": "In at 2.15 Å (6 O), In at 2.15 Å (5 O), In at 2.28 Å (6 O)", "its_metals": "In at 1.92 Å (4 O), In at 2.21 Å (5 O), In at 2.33 Å (5 O)", "Bader_charge_e": -0.02}], "atoms_within_3.5_Å_of_the_moving_H_xyz": "H 0.00 0.00 0.00; O -0.83 -0.74 -0.80; In -1.01 0.50 1.56; In -0.82 1.25 -1.63; O 0.32 -1.54 1.68; In 1.57 1.66 0.47; In 0.17 -2.59 -0.36; O -1.91 1.98 0.21; O 0.60 2.62 -1.13; O 2.63 -0.08 1.36; O -2.76 -0.59 1.41; O 2.83 0.90 -1.13; O 0.73 0.65 -3.17; In -2.93 -1.58 -0.45; W 1.95 -1.41 2.46", "imaginary_wavenumber_cm⁻¹": 1417}, "end": {"hydrogen_is": "a hydroxyl", "hydrogen": [{"nearest_O_Å": 0.977, "next_O_Å": 1.88, "between_those_O_Å": 2.7, "nearest_O's_metals": "In at 2.19 Å (5 O), In at 2.21 Å (6 O), In at 2.29 Å (6 O)", "Bader_charge_e": 0.55}], "trapped_electrons": {"of_the_highest_filled_level": "In with 4 O has 16% (and gains 0.55 e), In with 5 O has 12% (and gains 0.44 e)", "closest_of_those_metals": "In–In at 2.81 Å, against 3.28 in the perfect film"}}, "end_over_the_start_eV": {"r²SCAN": 0.43, "HSE06": 0.2, "DD-PBE0": 0.21, "HISS": 0.31, "HSE06, relaxed": 0.21}, "barrier_eV": {"r²SCAN": 1.29, "HSE06": 1.31, "DD-PBE0": 1.32, "HISS": 1.61, "HSE06, relaxed": 1.22}, "barrier's_range_across_methods": {"eV": 0.39, "percent_of_their_mean": 29}, "zero-point_change_eV": -0.1, "rates": {"100 °C": {"prefactor_THz": 12000.0, "log10_of_the_rate_per_second": {"r²SCAN": -1.3, "HSE06": -1.7, "DD-PBE0": -1.7, "HISS": -5.7, "HSE06, relaxed": -0.4}, "range_in_decades": 5.3, "H's_rate_over_D's": 6.1}, "250 °C": {"prefactor_THz": 2400.0, "log10_of_the_rate_per_second": {"r²SCAN": 3.0, "HSE06": 2.7, "DD-PBE0": 2.7, "HISS": -0.1, "HSE06, relaxed": 3.6}, "range_in_decades": 3.8, "H's_rate_over_D's": 2.5}, "400 °C": {"prefactor_THz": 1400.0, "log10_of_the_rate_per_second": {"r²SCAN": 5.5, "HSE06": 5.3, "DD-PBE0": 5.3, "HISS": 3.1, "HSE06, relaxed": 6.0}, "range_in_decades": 2.9, "H's_rate_over_D's": 2.0}}, "notes": ["Its prefactor is unusually large, as the modes are much softer at the saddle. The harmonic rate may be too high."]}]}], "note_on_the_runs": "A run of rough relaxations has up to four, with the time of all and the steps of the longest.", "run_times": ["rough r²SCAN relaxations of a search, in our DFT code, 9 runs (156 atoms): 488 to 2,464 s each on 4 vCPUs (AMD EPYC, Intel Xeon).", "rough r²SCAN bands, with their saddles and descents, in our DFT code, 10 runs (156 atoms): 199 to 3,428 s each on 4 vCPUs (AMD EPYC, Intel Xeon).", "r²SCAN saddle search and single point, in our DFT code, 2 runs (156 atoms): 338 to 727 s each on 8 vCPUs (AMD EPYC, Intel Xeon).", "single points in HSE06, DD-PBE0, HISS, with the search for lower states, in our DFT code, 2 runs (156 atoms): 44 to 123 s each on one H100.", "HSE06 saddle search and single point, in our DFT code (156 atoms): 60 s on one H100.", "r²SCAN relaxation and single point, in our DFT code (156 atoms): 722 s on 8 vCPUs (Intel Xeon).", "HSE06 relaxation and single point, in our DFT code (156 atoms): 24 s on one H100.", "the whole cell's rough r²SCAN force constants, by finite differences, in our DFT code, 2 runs (156 atoms): 159 to 188 s each on one H100."]}